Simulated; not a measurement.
{"series": "Ru clusters on bare β-Si₃N₄(0001)", "what_changes": "the number of atoms", "about": "These values are gathered from the members' own records, and the series may have further members that aren't given here. A pair of members is compared in the methods that have both. The methods disagree on it if two put it in opposite orders, each by more than any stated margin, and it's otherwise too close to tell if one is within that margin. Signs are counted likewise. A percentage is null where the mean size is within the margin. Agreement between methods doesn't show that they're right.", "quantities": [{"quantity": "binding of the last atom, against a lone adatom, in eV", "methods_and_checks": ["Slab DFT in our DFT code, on the lowest flat and heaped clusters that a search with learned potentials and DFT found. Each semilocal method relaxed those, and any hybrid's or VASP's values are single points. A positive binding is a gain. One that breaks or much stretches a bond of the slab counts as reacted, and is used only where no other was found, or where most clusters react. A cluster is heaped if an atom sits on top of others, or stands over 1.2 Å above one and clearly further from the slab, so an upright one counts. Any other is called flat, and can be tilted, puckered or even three-dimensional. Either may be a saddle. This method missed our own marks against measurements. In r²SCAN+rVV10, dimers' binding on metals had a median error of 47% (0.09 eV; always guessing the measured median gives 34%), too strong in 6 of 14, with the right sign in 10 of 11 changes over 0.1 eV. Lone atoms' binding, nearly all on metals, had a median error of 26% (0.53 eV; always guessing the measured median gives 15%), too strong in 21 of 26, with the right sign in 48 of 62 changes over 0.1 eV. Whether the flat cluster of six is the lower gave the observed wetting in 50 of 59 pairs, and wrongly said 'wets' in 9 and 'does not wet' in 0, while guessing that metals alone are wetted gets 50. No nitride, silica or passivated face was among these. The search can miss a form's lowest cluster, and the slab, its mesh or a sheet's cell can be too small. A search of twice the effort from another seed, on 25 random pairs whose surface mostly stays intact, ended over 0.1 eV lower for 8 of 129 structures and as much higher for 1 (by at most 1.2 eV, or 11% of that one's binding against free atoms). It found 6 forms that the first hadn't, and missed 3. With a denser mesh (and a metal one layer thicker) or a wider sheet, the binding per atom of 12 clusters of four against free atoms moved by at most 0.09 eV (2%). Heaped less flat moved by at most 0.11 eV (10% of its mean size), but for one case whose new search missed the lowest heap, by 2.0 eV."], "members": [{"member": "2 atoms", "note": "Its own record lists doubts.", "r²SCAN+rVV10": 0.18, "PBEsol": 0.52, "rev-vdW-DF2": 0.6, "HSE06+D3(BJ)": -0.27}, {"member": "3 atoms", "note": "Its heaped form reaches 2.1 Å deeper than the flat one, into the surface or a hollow of it, and so isn't a mound on top. Its own record lists doubts.", "r²SCAN+rVV10": 0.88, "PBEsol": 0.77, "rev-vdW-DF2": 0.88}, {"member": "4 atoms", "note": "Its own record lists doubts.", "r²SCAN+rVV10": -0.45, "PBEsol": -0.15, "rev-vdW-DF2": 0.06}, {"member": "5 atoms", "r²SCAN+rVV10": -0.1, "PBEsol": -0.05, "rev-vdW-DF2": -0.05}, {"member": "6 atoms", "note": "Its own record lists doubts.", "r²SCAN+rVV10": 0.18, "PBEsol": 0.28, "rev-vdW-DF2": 0.21}], "agreement": {"margin": 0.05, "all methods": {"on_each_member's_sign": {"agree": 2, "disagree": 2, "too_close_to_tell": 1}, "on_each_pair's_order": {"agree": 8, "disagree": 1, "too_close_to_tell": 1}}, "PBEsol against r²SCAN+rVV10": {"on_each_member's_sign": {"agree": 4, "disagree": 0, "too_close_to_tell": 1}, "on_each_pair's_order": {"agree": 9, "disagree": 0, "too_close_to_tell": 1}, "mean_difference": 0.136, "mean_absolute_difference_as_percent_of_the_mean_size": 50.3, "mean_absolute_difference_in_changes_between_members_as_percent_of_their_mean_size": 39.1}, "rev-vdW-DF2 against r²SCAN+rVV10": {"on_each_member's_sign": {"agree": 3, "disagree": 1, "too_close_to_tell": 1}, "on_each_pair's_order": {"agree": 8, "disagree": 1, "too_close_to_tell": 1}, "mean_difference": 0.202, "mean_absolute_difference_as_percent_of_the_mean_size": 56.4, "mean_absolute_difference_in_changes_between_members_as_percent_of_their_mean_size": 48.0}}}, {"quantity": "energy per atom over the bulk metal, in eV", "methods_and_checks": ["Slab DFT in our DFT code, on the lowest flat and heaped clusters that a search with learned potentials and DFT found. Each semilocal method relaxed those, and any hybrid's or VASP's values are single points. A positive binding is a gain. One that breaks or much stretches a bond of the slab counts as reacted, and is used only where no other was found, or where most clusters react. A cluster is heaped if an atom sits on top of others, or stands over 1.2 Å above one and clearly further from the slab, so an upright one counts. Any other is called flat, and can be tilted, puckered or even three-dimensional. Either may be a saddle. This method missed our own marks against measurements. In r²SCAN+rVV10, dimers' binding on metals had a median error of 47% (0.09 eV; always guessing the measured median gives 34%), too strong in 6 of 14, with the right sign in 10 of 11 changes over 0.1 eV. Lone atoms' binding, nearly all on metals, had a median error of 26% (0.53 eV; always guessing the measured median gives 15%), too strong in 21 of 26, with the right sign in 48 of 62 changes over 0.1 eV. Whether the flat cluster of six is the lower gave the observed wetting in 50 of 59 pairs, and wrongly said 'wets' in 9 and 'does not wet' in 0, while guessing that metals alone are wetted gets 50. No nitride, silica or passivated face was among these. The search can miss a form's lowest cluster, and the slab, its mesh or a sheet's cell can be too small. A search of twice the effort from another seed, on 25 random pairs whose surface mostly stays intact, ended over 0.1 eV lower for 8 of 129 structures and as much higher for 1 (by at most 1.2 eV, or 11% of that one's binding against free atoms). It found 6 forms that the first hadn't, and missed 3. With a denser mesh (and a metal one layer thicker) or a wider sheet, the binding per atom of 12 clusters of four against free atoms moved by at most 0.09 eV (2%). Heaped less flat moved by at most 0.11 eV (10% of its mean size), but for one case whose new search missed the lowest heap, by 2.0 eV."], "members": [{"member": "2 atoms", "note": "Its own record lists doubts.", "r²SCAN+rVV10": 1.26, "PBEsol": 1.38, "rev-vdW-DF2": 1.29}, {"member": "3 atoms", "note": "Its heaped form reaches 2.1 Å deeper than the flat one, into the surface or a hollow of it, and so isn't a mound on top. Its own record lists doubts.", "r²SCAN+rVV10": 1.0, "PBEsol": 1.21, "rev-vdW-DF2": 1.1}, {"member": "4 atoms", "note": "Its own record lists doubts.", "r²SCAN+rVV10": 1.2, "PBEsol": 1.35, "rev-vdW-DF2": 1.2}, {"member": "5 atoms", "r²SCAN+rVV10": 1.25, "PBEsol": 1.42, "rev-vdW-DF2": 1.29}, {"member": "6 atoms", "note": "Its own record lists doubts.", "r²SCAN+rVV10": 1.24, "PBEsol": 1.41, "rev-vdW-DF2": 1.31}], "agreement": {"margin": 0.04, "all methods": {"on_each_member's_sign": {"agree": 5, "disagree": 0}, "on_each_pair's_order": {"agree": 5, "disagree": 0, "too_close_to_tell": 5}}, "PBEsol against r²SCAN+rVV10": {"on_each_member's_sign": {"agree": 5, "disagree": 0}, "on_each_pair's_order": {"agree": 5, "disagree": 0, "too_close_to_tell": 5}, "mean_difference": 0.164, "mean_absolute_difference_as_percent_of_the_mean_size": 13.8, "mean_absolute_difference_in_changes_between_members_as_percent_of_their_mean_size": 35.1}, "rev-vdW-DF2 against r²SCAN+rVV10": {"on_each_member's_sign": {"agree": 5, "disagree": 0}, "on_each_pair's_order": {"agree": 6, "disagree": 0, "too_close_to_tell": 4}, "mean_difference": 0.048, "mean_absolute_difference_as_percent_of_the_mean_size": 4.0, "mean_absolute_difference_in_changes_between_members_as_percent_of_their_mean_size": 42.1}}}, {"quantity": "heaped less flat, for the whole cluster (positive if flat is lower), in eV", "methods_and_checks": ["Slab DFT in our DFT code, on the lowest flat and heaped clusters that a search with learned potentials and DFT found. Each semilocal method relaxed those, and any hybrid's or VASP's values are single points. A positive binding is a gain. One that breaks or much stretches a bond of the slab counts as reacted, and is used only where no other was found, or where most clusters react. A cluster is heaped if an atom sits on top of others, or stands over 1.2 Å above one and clearly further from the slab, so an upright one counts. Any other is called flat, and can be tilted, puckered or even three-dimensional. Either may be a saddle. This method missed our own marks against measurements. In r²SCAN+rVV10, dimers' binding on metals had a median error of 47% (0.09 eV; always guessing the measured median gives 34%), too strong in 6 of 14, with the right sign in 10 of 11 changes over 0.1 eV. Lone atoms' binding, nearly all on metals, had a median error of 26% (0.53 eV; always guessing the measured median gives 15%), too strong in 21 of 26, with the right sign in 48 of 62 changes over 0.1 eV. Whether the flat cluster of six is the lower gave the observed wetting in 50 of 59 pairs, and wrongly said 'wets' in 9 and 'does not wet' in 0, while guessing that metals alone are wetted gets 50. No nitride, silica or passivated face was among these. The search can miss a form's lowest cluster, and the slab, its mesh or a sheet's cell can be too small. A search of twice the effort from another seed, on 25 random pairs whose surface mostly stays intact, ended over 0.1 eV lower for 8 of 129 structures and as much higher for 1 (by at most 1.2 eV, or 11% of that one's binding against free atoms). It found 6 forms that the first hadn't, and missed 3. With a denser mesh (and a metal one layer thicker) or a wider sheet, the binding per atom of 12 clusters of four against free atoms moved by at most 0.09 eV (2%). Heaped less flat moved by at most 0.11 eV (10% of its mean size), but for one case whose new search missed the lowest heap, by 2.0 eV."], "members": [{"member": "3 atoms", "note": "Its heaped form reaches 2.1 Å deeper than the flat one, into the surface or a hollow of it, and so isn't a mound on top. Its own record lists doubts.", "r²SCAN+rVV10": 1.81, "PBEsol": 1.52, "rev-vdW-DF2": 1.66}, {"member": "4 atoms", "note": "Its own record lists doubts.", "r²SCAN+rVV10": 0.61, "PBEsol": 0.71, "rev-vdW-DF2": 0.79, "HSE06+D3(BJ)": 0.71}, {"member": "5 atoms", "r²SCAN+rVV10": 0.92, "PBEsol": 1.01, "rev-vdW-DF2": 1.13}, {"member": "6 atoms", "note": "Its own record lists doubts.", "r²SCAN+rVV10": 1.13, "PBEsol": 0.81, "rev-vdW-DF2": 0.65, "HSE06+D3(BJ)": 1.9}], "agreement": {"margin": 0.05, "all methods": {"on_each_member's_sign": {"agree": 4, "disagree": 0}, "on_each_pair's_order": {"agree": 4, "disagree": 2}}, "PBEsol against r²SCAN+rVV10": {"on_each_member's_sign": {"agree": 4, "disagree": 0}, "on_each_pair's_order": {"agree": 5, "disagree": 1}, "mean_difference": -0.105, "mean_absolute_difference_as_percent_of_the_mean_size": 17.9, "mean_absolute_difference_in_changes_between_members_as_percent_of_their_mean_size": 43.0}, "rev-vdW-DF2 against r²SCAN+rVV10": {"on_each_member's_sign": {"agree": 4, "disagree": 0}, "on_each_pair's_order": {"agree": 4, "disagree": 2}, "mean_difference": -0.06, "mean_absolute_difference_as_percent_of_the_mean_size": 22.8, "mean_absolute_difference_in_changes_between_members_as_percent_of_their_mean_size": 63.0}, "HSE06+D3(BJ) against r²SCAN+rVV10": {"on_each_member's_sign": {"agree": 2, "disagree": 0}, "on_each_pair's_order": {"agree": 1, "disagree": 0}, "mean_difference": 0.435, "mean_absolute_difference_as_percent_of_the_mean_size": 50.0, "mean_absolute_difference_in_changes_between_members_as_percent_of_their_mean_size": 128.8}}}]}